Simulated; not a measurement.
{"reaction": "MoO2Br2 + B(OH)(OSiH3)2 → MoO2(OB(OSiH3)2)Br + HBr", "site": "B(OH)(OSiH3)2 stands for boron's hydroxyl. The surface is silica.", "what": "Exchange. It breaks Mo–Br and H–O, and makes Mo–O and H–Br.", "about": "In area-selective deposition, unwanted growth often starts at a few sites or flaws of the surface that should stay bare. This is one first reaction at such a site, of a precursor, a fragment of one, an inhibitor, a co-reactant or a by-product. The second reactant is a small molecule that stands for one site of a surface, and its other groups only cap the bonds that would go on into the solid. It's free in the gas, so it lacks the solid's stiffness, crowding and neighbouring sites, and a cap that bends round and binds can set a value or a trend. Each molecule is taken as a monomer, though some dimerise, as many of Al's do. The entropies and rates are those of two free molecules, so they don't give a chance of sticking to a surface. The reaction was listed by rule, so the same pair may react faster in another way, and its molecules may never have been made. A complex may be held by a cap, and needn't be the lowest. Formulas show which atoms were joined at the start, and no multiple bonds.", "method": {"program": "PySCF 2.15.1, in Gaussian basis sets with density fitting. Elements beyond Kr have scalar-relativistic core potentials, and lighter ones no relativity.", "search": "The learned potential OrbMol-v2 searched each molecule's shapes, conformers and spins. It sought the path from random guesses with the bonds half made, and by drawing the free molecules together, and followed each saddle down on both sides. Isomers of one complex are taken to interconvert freely.", "structures": "The lowest few forms of each molecule and the lowest path's saddles were relaxed in ωB97X-D3(BJ), in def2-TZVP with def2-SVP on C and H. So were that path's intermediates, and the reactants' complex and the deepest one where the potential binds them by over 34 kJ/mol, in one whole spin. That functional also gave the harmonic vibrations (by finite differences), the dipoles, the Mayer bond orders and the Hirshfeld charges, whose free atoms are spherical, spin-restricted Hartree–Fock ones.", "energies": "Single points on those structures in def2-TZVPD, with no counterpoise correction. ωB97M-V is the main method, and each molecule has the spin that is lowest in it. Open shells are unrestricted, and so is a singlet saddle, pair's complex or molecule with a partly filled d shell, where ωB97X-D3(BJ) finds that lower. Those states were tested for stability only in that functional, from which the others start. The d⁰ molecules of Cr, Ru and Os were tested too, unless a doubt says otherwise, but are taken as open shells only where all four functionals prefer that by 8 kJ/mol or more, since exact exchange favours it. Other singlet molecules are restricted and untested. r²SCAN has no exact exchange, and usually puts barriers too low. Spin–orbit coupling is left out, but for the levels of free O, OH and halogen atoms, which are from separate first-order PBE0 runs in our DFT code.", "thermal_terms": "Ideal gases at 1 bar, of rigid rotors with unscaled harmonic vibrations, each in one conformer. The entropy of modes under about 100 cm⁻¹ is damped by Grimme's formula. All the methods share these terms.", "rates": "Transition-state theory from the free reactants over each saddle, with Eckart's tunnelling. That is in series with their meeting, as hard spheres 5 Å across, and with the products' parting, by detailed balance with such a meeting (or for a single product, with its falling apart at kT/h). They're forward rates, in the limit of high pressure, with any complex in a steady state. An error of 10 kJ/mol changes one eightfold at 300 °C. The shared entropies' error can be tenfold too, and isn't in the spread."}, "known_errors": ["Against measurements on small molecules, ωB97M-V missed three of our five marks. Its reaction enthalpies are off by 7 kJ/mol on average (8%) in 27 cases with no transition metal, which passed, and by 20 (24%) in 14 with one, which missed. Its 16 rates of abstraction are off threefold on average, which passed. Its 12 other rates are off twentyfold, and their changes between like cases by 106%, which missed. The worst are its only two of transition metals: Ti(NMe2)4 with NH3 is ten million times too slow, for no known reason, and Fe(CO)4 with H2, which changes spin, 20,000 times too fast. Its 20 activation energies are off by 7 kJ/mol (42%), which missed. In that order CCSD(T), which lacks that Ti case, is off by 6%, 16%, elevenfold, eightfold and 21%. Four more cases have no calculated rate. Nearly all the rates are of silanes and germanes, and none is of Mo, W, Ru, Rh or Ir, nor of an exchange between centres, a silylation, an addition to an oxo or a transfer of O.", "In 47 random cases with a rate, most of them small, a separate search from other random starts gave one over ten times higher in 1 (2%), by 300,000 times, and over ten times lower in 2.", "DFT refines only the potential's lowest saddle for a stage, unless that fails. ", "No site's model was checked against a measurement on a surface. So a small difference between two sites may be chance."], "molecules": {"MoO2Br2": {"spin": "singlet", "reacting_bonds": ["Mo–Br 2.38 Å, order 1.03"], "charges_e": ["Mo +0.83"], "dipole_D": 1.25, "symmetry_number": 2}, "B(OH)(OSiH3)2": {"spin": "singlet", "reacting_bonds": ["H–O 0.96 Å, order 0.91"], "dipole_D": 0.68, "symmetry_number": 1}, "MoO2(OB(OSiH3)2)Br": {"spin": "singlet", "reacting_bonds": ["Mo–O 1.89 Å, order 0.81"], "charges_e": ["Mo +0.94"], "dipole_D": 3.25, "symmetry_number": 1}, "HBr": {"spin": "singlet", "reacting_bonds": ["H–Br 1.42 Å, order 0.99"], "dipole_D": 0.95, "symmetry_number": 1}}, "reaction_enthalpy_at_298_K_kJ_mol": {"ωB97M-V": 19.6, "PW6B95-D3(BJ)": 25.2, "PBE0-D3(BJ)": 27.3, "r²SCAN-D4": 23.3, "range": "7.7 kJ/mol, 32% of their mean size", "signs": "agree"}, "of_which_zero_point_kJ_mol": -13.2, "reaction_entropy_at_298_K_J_mol_K": -24.2, "ωB97M-V_reaction_free_energy_at_1_bar_kJ_mol": {"100 °C": 29.5, "200 °C": 33.2, "300 °C": 37.0, "400 °C": 40.9}, "paths": [{"whole_spin": "singlet", "tries": 200, "path": "The lowest found. A lower one may exist.", "stages": [{"saddle_between": "the reactants' complex and the products' complex, by descents on the potential, whose saddle is like this one", "imaginary_mode_cm-1": "815i", "enthalpy_over_the_free_reactants_at_298_K_kJ_mol": {"ωB97M-V": 52.2, "PW6B95-D3(BJ)": 55.8, "PBE0-D3(BJ)": 51.4, "r²SCAN-D4": 46.0, "range": "9.8 kJ/mol, 19% of their mean size", "signs": "agree"}, "of_which_zero_point_kJ_mol": -12.9, "entropy_at_298_K_J_mol_K": -183.5, "parting": ["Mo–Br 2.92 Å, order 0.48", "H–O 1.31 Å, order 0.29"], "forming": ["Mo–O 2.08 Å, order 0.53", "H–Br 1.61 Å, order 0.61"], "other_bonds_between_the_two": ["Mo–O 2.49 Å, order 0.12"], "charge_on_the_first_reactants_atoms_e": -0.02, "structure_Å": "Mo 0.00 0.00 0.00; Br 1.44 1.19 1.53; Br 2.26 0.02 -1.85; O -1.50 0.24 0.66; O 0.30 -1.60 0.25; O -0.55 0.06 -2.00; H 0.72 -0.10 -2.30; B -0.80 1.42 -2.21; O -0.39 2.18 -1.13; Si -0.45 3.84 -0.84; H -1.82 4.31 -1.14; H -0.11 4.02 0.58; H 0.53 4.50 -1.73; O -1.36 1.94 -3.31; Si -1.92 1.18 -4.69; H -0.85 0.31 -5.24; H -3.12 0.38 -4.35; H -2.26 2.25 -5.65"}], "lowest_complexes_found": [{"what": "the reactants' complex", "enthalpy_over_the_free_reactants_at_298_K_kJ_mol": {"ωB97M-V": -30.9, "PW6B95-D3(BJ)": -29.7, "PBE0-D3(BJ)": -26.1, "r²SCAN-D4": -24.2, "range": "6.7 kJ/mol, 24% of their mean size", "signs": "agree"}, "entropy_at_298_K_J_mol_K": -171.4, "parting": ["Mo–Br 2.43 Å, order 0.96", "H–O 0.97 Å, order 0.87"], "forming": ["Mo–O 2.47 Å, order 0.17", "H–Br 2.72 Å, order 0.00"], "charge_on_the_first_reactants_atoms_e": -0.05}]}], "rates": {"°C": [100, 200, 300, 400], "log10_rate_constant_cm3_per_molecule_and_s": {"ωB97M-V": [-23.3, -21.8, -20.8, -20.0], "PW6B95-D3(BJ)": [-23.8, -22.2, -21.1, -20.3], "PBE0-D3(BJ)": [-23.2, -21.7, -20.7, -20.0], "r²SCAN-D4": [-22.4, -21.1, -20.2, -19.5], "range": [1.4, 1.1, 0.9, 0.8]}, "ωB97M-V_log10_chance_per_collision": [-13.7, -12.2, -11.2, -10.5], "ωB97M-V_limited_at_300_°C_by": "a saddle", "ωB97M-V_tunnelling_factor_at_the_highest_saddle": [1.6, 1.3, 1.2, 1.2]}, "doubts": ["Some of these results are doubtful; see the notes after them."], "notes_on_the_results": {"doubts": ["The highest saddle is also held by another of the model's groups (Mo–O 2.49 Å, order 0.12). Unless that is a neighbouring group of the site itself, a surface may not offer it, so the saddle may lie too low."]}, "run_times": ["search over shapes, conformers and spins, with the learned potential OrbMol-v2, 4 runs (2 to 16 atoms): 14 to 70 s each on 4 vCPUs (AMD EPYC, Intel Xeon).", "ωB97X-D3(BJ) relaxations and vibrations, and single points in four functionals, in PySCF, 2 runs (5 to 13 atoms): 280 to 347 s each on 8 vCPUs (AMD EPYC).", "ωB97X-D3(BJ) relaxations and vibrations, and single points in four functionals, in PySCF (16 atoms): 3,552 s on 16 vCPUs (AMD EPYC).", "ωB97X-D3(BJ) relaxations and vibrations, and single points in four functionals, in PySCF (2 atoms): 10 s on 4 vCPUs (AMD EPYC).", "search for a reaction's path, with the learned potential OrbMol-v2, 2 runs (18 atoms): 510 to 545 s each on 16 vCPUs (AMD EPYC).", "ωB97X-D3(BJ) saddle search and vibrations, and single points in four functionals, in PySCF (18 atoms): 1,400 s on 32 vCPUs (AMD EPYC).", "ωB97X-D3(BJ) relaxation of a complex, its vibrations, and single points in four functionals, in PySCF (18 atoms): 2,067 s on 32 vCPUs (AMD EPYC)."]}